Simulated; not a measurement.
{"material": "amorphous Si₈₁La₁₉ oxynitride with 29% N", "family": "silicate, aluminate and oxynitride glasses", "design": {"Al": 0, "Mg": 0, "Sr": 0, "La": 19, "Y": 0, "Sc": 0, "Ta": 0, "Ti": 0, "nitrogen": 29}, "nominal_atomic_percent": {"Si": 30.41, "La": 7.13, "O": 44.35, "N": 18.11}, "method": "One small cell of this glass, which a learned potential quenched from the melt. r²SCAN in the DFT code relaxed the atoms without spin, in a cell whose volume the potential had set, and HSE06 was run on the result. A gap lies between a cell's highest filled and lowest empty levels at Γ, so tail and defect states count. The formation energy is from the elements' crystals and O₂ and N₂ molecules, with no correction. The quench is many orders of magnitude faster than any real melt's, and the glass has no hydrogen or pores, so a deposited film may be denser or lighter. This composition may crystallise, unmix or lose nitrogen when it is really melted.", "check_against_measurements": "None of these values has been checked against measurements.", "atoms_in_the_cell": {"La": 5, "N": 15, "O": 35, "Si": 25}, "shows_crystalline_order": false, "formation_energy_ev_per_atom": -2.369, "r2scan_gap_ev": 3.39, "hse06_gap_ev": 4.404, "relaxation": {"converged": true, "steps": 7, "energy_change_ev": -0.125, "largest_force_left_ev_per_angstrom": 0.037}, "structure_from_the_learned_potential": {"cubic_cell_side_angstrom": 10.29, "positions_angstrom": {"La": [[6.15, 8.99, 2.035], [2.618, 3.717, 0.87], [3.447, 9.557, 6.353], [1.201, 4.555, 5.781], [7.781, 2.989, 7.405]], "N": [[9.949, 8.622, 0.603], [7.533, 4.847, 3.276], [8.179, 8.426, 9.287], [6.016, 1.219, 6.754], [0.592, 3.692, 9.504], [4.917, 5.868, 4.992], [1.266, 8.632, 3.062], [2.215, 8.831, 0.039], [7.306, 7.484, 4.36], [1.267, 6.436, 8.679], [3.876, 0.403, 8.621], [2.226, 6.084, 4.185], [7.724, 0.281, 0.855], [5.941, 2.564, 4.156], [3.618, 5.795, 10.113]], "O": [[3.672, 3.529, 5.386], [8.188, 7.123, 1.783], [4.24, 5.163, 2.299], [5.952, 9.331, 8.257], [1.202, 6.681, 1.623], [8.335, 2.787, 9.961], [5.92, 4.184, 6.942], [3.425, 5.31, 7.227], [6.562, 7.067, 7.052], [9.832, 6.416, 3.788], [1.099, 10.095, 5.516], [9.452, 1.197, 6.949], [0.48, 3.355, 4.12], [9.197, 5.917, 9.89], [4.26, 0.939, 4.729], [5.776, 7.178, 0.717], [9.277, 9.273, 4.269], [0.425, 0.889, 3.211], [4.071, 7.436, 2.575], [6.245, 1.658, 9.331], [3.29, 2.668, 2.844], [6.878, 10.216, 4.444], [3.362, 3.187, 8.91], [0.056, 2.705, 1.522], [5.057, 8.468, 5.386], [9.662, 4.803, 7.426], [3.145, 7.804, 8.091], [2.306, 1.265, 10.259], [1.767, 1.436, 7.423], [0.905, 9.287, 7.87], [6.576, 2.753, 1.57], [4.463, 10.117, 1.038], [8.445, 2.282, 3.366], [8.061, 9.028, 6.586], [9.943, 0.858, 9.779]], "Si": [[9.954, 2.496, 10.223], [8.209, 6.324, 3.285], [0.463, 9.803, 3.993], [4.447, 6.424, 1.145], [5.974, 7.13, 5.473], [1.158, 8.343, 1.325], [7.217, 8.381, 7.851], [1.05, 6.876, 3.279], [1.639, 8.151, 8.815], [3.036, 6.157, 8.599], [5.933, 1.121, 5.103], [7.133, 3.269, 3.082], [2.777, 1.761, 8.7], [0.028, 5.186, 8.905], [3.301, 10.181, 10.265], [4.598, 4.672, 6.209], [3.836, 6.134, 3.64], [7.885, 9.004, 4.977], [8.814, 7.348, 0.242], [5.564, 0.625, 8.248], [8.95, 9.861, 10.217], [4.2, 2.54, 4.115], [0.526, 0.403, 7.012], [7.174, 1.804, 0.408], [10.038, 2.36, 3.107]]}}, "structure_relaxed_by_dft": {"cubic_cell_side_angstrom": 10.29, "positions_angstrom": {"La": [[6.126, 8.988, 2.013], [2.66, 3.705, 0.854], [3.442, 9.512, 6.342], [1.174, 4.523, 5.784], [7.732, 3.028, 7.463]], "N": [[9.958, 8.613, 0.598], [7.555, 4.83, 3.263], [8.195, 8.4, 9.286], [6.061, 1.229, 6.77], [0.592, 3.696, 9.507], [4.927, 5.868, 4.977], [1.246, 8.622, 3.073], [2.226, 8.821, 0.049], [7.305, 7.484, 4.365], [1.261, 6.43, 8.678], [3.894, 0.394, 8.612], [2.23, 6.084, 4.18], [7.718, 0.276, 0.826], [5.946, 2.572, 4.169], [3.614, 5.806, 10.111]], "O": [[3.662, 3.539, 5.389], [8.196, 7.123, 1.783], [4.238, 5.151, 2.285], [5.987, 9.336, 8.298], [1.201, 6.681, 1.63], [8.335, 2.79, 9.976], [5.902, 4.227, 6.946], [3.405, 5.335, 7.211], [6.545, 7.07, 7.063], [9.834, 6.41, 3.793], [1.097, 10.094, 5.512], [9.478, 1.229, 6.944], [0.428, 3.326, 4.144], [9.199, 5.903, 9.899], [4.261, 0.955, 4.784], [5.786, 7.17, 0.72], [9.256, 9.311, 4.264], [0.441, 0.884, 3.182], [4.086, 7.433, 2.57], [6.233, 1.679, 9.33], [3.295, 2.651, 2.859], [6.851, 10.216, 4.44], [3.393, 3.188, 8.862], [0.054, 2.719, 1.526], [5.054, 8.457, 5.394], [9.653, 4.81, 7.421], [3.127, 7.808, 8.088], [2.316, 1.266, 10.225], [1.791, 1.435, 7.407], [0.904, 9.301, 7.881], [6.557, 2.735, 1.578], [4.441, 10.177, 1.056], [8.439, 2.245, 3.341], [8.044, 9.039, 6.59], [9.961, 0.863, 9.792]], "Si": [[9.953, 2.504, 10.227], [8.207, 6.315, 3.279], [0.458, 9.813, 3.991], [4.459, 6.41, 1.138], [5.985, 7.126, 5.474], [1.164, 8.336, 1.335], [7.222, 8.371, 7.86], [1.04, 6.863, 3.281], [1.625, 8.152, 8.82], [3.035, 6.159, 8.596], [5.939, 1.124, 5.119], [7.14, 3.254, 3.077], [2.798, 1.76, 8.679], [0.015, 5.175, 8.901], [3.302, 10.186, 10.26], [4.585, 4.685, 6.203], [3.838, 6.138, 3.62], [7.872, 9.019, 4.978], [8.817, 7.334, 0.247], [5.586, 0.621, 8.25], [8.967, 9.867, 10.221], [4.199, 2.535, 4.128], [0.533, 0.42, 7.006], [7.171, 1.805, 0.409], [10.027, 2.342, 3.09]]}}, "run_times": ["a learned potential's quench at 7 K/ps in LAMMPS, 4 melts to a run, 4 runs (400 to 402 atoms): 4,131 to 5,587 s each on 4 vCPUs (AMD EPYC).", "a learned potential's quench of 6 small cells in LAMMPS (80 atoms): 349 s on 4 vCPUs (AMD EPYC).", "r²SCAN relaxation, 6 runs (77 to 80 atoms): 33 to 83 s each on 16 vCPUs (AMD EPYC, Intel Xeon).", "r²SCAN single point, 6 runs (77 to 80 atoms): 5 to 10 s each on 16 vCPUs (AMD EPYC).", "HSE06 single point, 6 runs (77 to 80 atoms): 12 to 23 s each on 16 vCPUs (AMD EPYC, Intel Xeon)."]}